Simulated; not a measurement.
{"formula": "Pb4ScTa3O13", "space_group": "R3m", "property": "elastic stiffness", "method": {"name": "r²SCAN, from the stresses under small strains with the atoms relaxed, at 0 K", "program": "dft", "known_error": "In our tests of r²SCAN on semiconductors and insulators without moments, the bulk modulus was typically 6% from the measured one (167 crystals), and the shear modulus 4%, mostly too high (57)."}, "notes": ["The values leave out spin–orbit coupling.", "The remaining notes are on the crystal's structure and ground state.", "The gap in r²SCAN is typically 20 to 30% too narrow, by our tests.", "With spin–orbit coupling a gap in r²SCAN is usually too narrow, so it needn't be nearer the real one than the gap without."], "caution": "Some of these results are doubtful; see the notes after them.", "structure": {"cell": {"a": 7.507, "c": 18.459}, "sites": [["Pb", "3a", 0, 0, 0], ["Pb", "9b", 0.1644, 0.8356, 0.8288], ["Sc", "3a", 0, 0, 0.5042], ["Ta", "9b", 0.1669, 0.8331, 0.3364], ["O", "3a", 0, 0, 0.8779], ["O", "9b", 0.1286, 0.8714, 0.6921], ["O", "9b", 0.1424, 0.8576, 0.446], ["O", "9b", 0.2017, 0.7983, 0.2368], ["O", "9b", 0.2056, 0.7944, 0.9893]], "relaxed_in": "r²SCAN", "starting_structure": "a guess, made by putting other elements into another crystal's structure, and relaxing or resizing it with learned potentials"}, "values": {"bulk_modulus_GPa": null, "shear_modulus_GPa": null, "young_modulus_GPa": null, "poisson_ratio": null, "elastically_stable": null, "elastic_constants_GPa": null, "density_g_per_cm3": 8.98}, "ground_state": {"method": "r²SCAN", "program": "dft", "energy_above_hull_meV_per_atom": 0, "magnetic_order": "none"}, "notes_on_the_results": {"notes": ["A strain of about 1% moves atoms by up to 0.21 Å, too far for the stresses to be taken as linear in it, so there are no reliable elastic constants. The crystal is very soft along that motion, or unstable. Atoms of the site Pb2, counting that element's sites in the structure's order, move furthest, one of them roughly along [12−1], under the strain ε₃ = −1%, ε₄ = +1.5% (x along a and y in the plane of a and b).", "A linear fit to the stresses all the same gives, in GPa, C₁₁ = 238, C₁₂ = 76.6, C₁₃ = 72.6, C₃₃ = 179, C₄₄ = 61.4, C₁₄ = 12.4 (atoms relaxed under strains of about 1%, x along a and y in the plane of a and b). Hill's mean of those gives a bulk modulus of 121 GPa and a shear modulus of 67.9 GPa. These numbers may be far off, and don't count as results."]}, "run_times": {"this_property": ["r²SCAN relaxation in a fixed cell for the elastic constants, 4 runs (21 atoms, 4×4×4 k-mesh): from 33 s (7 steps) to 62 s (11 steps) on 16 vCPUs (Intel Xeon), summing to 3.2 min."]}}